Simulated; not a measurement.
{"series": "Paramagnetic defects on a site of Zr in monoclinic ZrO₂, at the charge +1", "what_changes": "what is there (a small v is a vacancy)", "about": "These values are gathered from the members' own records, and the series may have further members that aren't given here. A pair of members is compared in the methods that have both. The methods disagree on it if two put it in opposite orders, each by more than any stated margin, and it's otherwise too close to tell if one is within that margin. Signs are counted likewise. A percentage is null where the mean size is within the margin. Agreement between methods doesn't show that they're right.", "quantities": [{"quantity": "the principal hyperfine coupling of ¹⁷O, for the shell and along the axis where it's largest in HSE06, in MHz", "methods_and_checks": ["These are calculated by DFT in VASP, in HSE06, a dielectric-dependent PBE0, r²SCAN and PBEsol, all at HSE06's static structure, with no spin–orbit coupling. Even in the hybrids, a small isotropic part can be off by tens of per cent or more for that reason, as each record's tests on radicals show. Each cell has one k-point. For the same spin density a coupling goes as 1/S. Against measured couplings, HSE06's median error in size was 7% for nuclei other than transition-metal guests' own, which passed our check, and 39% for those, which missed it: d³ and d⁵ ions were too small, and the d⁷ and d⁸ ions of Co, Ni and Cu too large."], "members": [{"member": "Al_Zr, S = 1", "note": "a small coupling of Zr is rough; perhaps not the lowest state", "HSE06": -154.0, "DD-PBE0": -149.0, "r²SCAN": -167.0, "PBEsol": -93.4}, {"member": "Co_Zr, S = 2", "note": "another state is close; a small coupling of Zr is rough; perhaps not the lowest state. In PBEsol its spin has another shape than in HSE06, and is probably another state's.", "HSE06": -84.8, "DD-PBE0": -83.0, "r²SCAN": -94.4, "PBEsol": -52.7}, {"member": "Cr_Zr, S = 1/2", "note": "a small coupling of Zr is rough; a core term was replaced from the other methods", "HSE06": 27.6, "DD-PBE0": 22.6, "PBEsol": 10.9}, {"member": "Cu_Zr, S = 1", "note": "a small coupling of Zr is rough; perhaps not the lowest state", "HSE06": -159.0, "DD-PBE0": -154.0, "r²SCAN": -162.0, "PBEsol": -78.6}, {"member": "Fe_Zr, S = 5/2", "note": "a small coupling of Zr is rough", "HSE06": -67.3, "DD-PBE0": -65.7, "r²SCAN": -74.6, "PBEsol": -48.9}, {"member": "Ga_Zr, S = 1", "note": "a small coupling of Zr is rough; perhaps not the lowest state", "HSE06": -153.0, "DD-PBE0": -148.0, "r²SCAN": -165.0, "PBEsol": -97.5}, {"member": "Ge_Zr, S = 1/2", "note": "a small coupling of Zr is rough", "HSE06": -286.0, "DD-PBE0": -274.0, "r²SCAN": -298.0, "PBEsol": -190.0}, {"member": "In_Zr, S = 1", "note": "a small coupling of Zr is rough; perhaps not the lowest state", "HSE06": -148.0, "DD-PBE0": -142.0, "r²SCAN": -152.0, "PBEsol": -81.9}, {"member": "Ir_Zr, S = 1", "note": "another state is close; a small coupling of Zr is rough; the PAW file's error in its metal's a is large", "HSE06": -32.4, "DD-PBE0": -30.5, "r²SCAN": -37.3, "PBEsol": -22.5}, {"member": "La_Zr, S = 1", "note": "a small coupling of Zr is rough; perhaps not the lowest state", "HSE06": -111.0, "DD-PBE0": -107.0, "r²SCAN": -115.0, "PBEsol": -82.7}, {"member": "Mn_Zr, S = 2", "note": "another state is close; a small coupling of Zr is rough", "HSE06": -77.0, "DD-PBE0": -74.5, "r²SCAN": -81.8, "PBEsol": -49.0}, {"member": "Mo_Zr, S = 1/2", "note": "a small coupling of Zr is rough", "HSE06": 15.0, "DD-PBE0": 14.7, "r²SCAN": 11.9, "PBEsol": 13.4}, {"member": "Ni_Zr, S = 1/2", "note": "a small coupling of Zr is rough; the PAW file's error in its metal's a is large; perhaps not the lowest state", "HSE06": -321.0, "DD-PBE0": -313.0, "r²SCAN": -351.0, "PBEsol": -212.0}, {"member": "Os_Zr, S = 3/2", "note": "a small coupling of Zr is rough; the PAW file's error in its metal's a is large", "HSE06": -13.7, "DD-PBE0": -13.3, "r²SCAN": -17.3, "PBEsol": -10.9}, {"member": "Pb_Zr, S = 1/2", "note": "a small coupling of Zr is rough", "HSE06": -224.0, "DD-PBE0": -214.0, "r²SCAN": -232.0, "PBEsol": -158.0}, {"member": "Pd_Zr, S = 1/2", "note": "a small coupling of Zr is rough; perhaps not the lowest state", "HSE06": -311.0, "DD-PBE0": -300.0, "r²SCAN": -321.0, "PBEsol": -191.0}, {"member": "Pt_Zr, S = 1/2", "note": "a small coupling of Zr is rough; the PAW file's error in its metal's a is large", "HSE06": -244.0, "DD-PBE0": -224.0, "r²SCAN": -214.0, "PBEsol": -142.0}, {"member": "Re_Zr, S = 1", "note": "a small coupling of Zr is rough; perhaps not the lowest state", "HSE06": -12.9, "DD-PBE0": -12.8, "r²SCAN": -16.1, "PBEsol": -11.2}, {"member": "Rh_Zr, S = 1", "note": "a small coupling of Zr is rough", "HSE06": -65.0, "DD-PBE0": -59.4, "PBEsol": -40.0}, {"member": "Ru_Zr, S = 3/2", "note": "a small coupling of Zr is rough", "HSE06": -19.0, "DD-PBE0": -18.3, "r²SCAN": -22.0, "PBEsol": -14.8}, {"member": "Sc_Zr, S = 1", "note": "a small coupling of Zr is rough; perhaps not the lowest state", "HSE06": -146.0, "DD-PBE0": -141.0, "r²SCAN": -153.0, "PBEsol": -93.1}, {"member": "Si_Zr, S = 1/2", "note": "a small coupling of Zr is rough", "HSE06": -288.0, "DD-PBE0": -279.0, "r²SCAN": -318.0, "PBEsol": -215.0}, {"member": "Sn_Zr, S = 1/2", "note": "a small coupling of Zr is rough", "HSE06": -290.0, "DD-PBE0": -276.0, "r²SCAN": -273.0, "PBEsol": -154.0}, {"member": "Tc_Zr, S = 1", "note": "a small coupling of Zr is rough", "HSE06": -15.6, "DD-PBE0": -15.4, "r²SCAN": -18.1, "PBEsol": -14.0}, {"member": "Ti_Zr, S = 1/2", "note": "a small coupling of Zr is rough; the PAW file's error in its metal's a is large; perhaps not the lowest state", "HSE06": -296.0, "DD-PBE0": -286.0, "r²SCAN": -308.0, "PBEsol": -177.0}, {"member": "W_Zr, S = 1/2", "note": "a small coupling of Zr is rough; the PAW file's error in its metal's a is large", "HSE06": 12.6, "DD-PBE0": 12.3, "r²SCAN": 8.92, "PBEsol": 11.4}, {"member": "Y_Zr, S = 1", "note": "a small coupling of Zr is rough; perhaps not the lowest state", "HSE06": -144.0, "DD-PBE0": -139.0, "r²SCAN": -149.0, "PBEsol": -89.4}]}, {"quantity": "the principal hyperfine coupling of ⁹¹Zr, for the shell and along the axis where it's largest in HSE06, in MHz", "methods_and_checks": ["These are calculated by DFT in VASP, in HSE06, a dielectric-dependent PBE0, r²SCAN and PBEsol, all at HSE06's static structure, with no spin–orbit coupling. Even in the hybrids, a small isotropic part can be off by tens of per cent or more for that reason, as each record's tests on radicals show. Each cell has one k-point. For the same spin density a coupling goes as 1/S. Against measured couplings, HSE06's median error in size was 7% for nuclei other than transition-metal guests' own, which passed our check, and 39% for those, which missed it: d³ and d⁵ ions were too small, and the d⁷ and d⁸ ions of Co, Ni and Cu too large."], "members": [{"member": "Al_Zr, S = 1", "note": "a small coupling of Zr is rough; perhaps not the lowest state", "HSE06": 10.4, "DD-PBE0": 9.69, "r²SCAN": 9.83, "PBEsol": 7.38}, {"member": "Co_Zr, S = 2", "note": "another state is close; a small coupling of Zr is rough; perhaps not the lowest state. In PBEsol its spin has another shape than in HSE06, and is probably another state's.", "HSE06": -4.3, "DD-PBE0": -4.39, "r²SCAN": -4.09, "PBEsol": -4.2}, {"member": "Cr_Zr, S = 1/2", "note": "a small coupling of Zr is rough; a core term was replaced from the other methods", "HSE06": -25.0, "DD-PBE0": -25.7, "r²SCAN": -24.6, "PBEsol": -29.9}, {"member": "Cu_Zr, S = 1", "note": "a small coupling of Zr is rough; perhaps not the lowest state", "HSE06": 10.0, "DD-PBE0": 9.28, "r²SCAN": 9.48, "PBEsol": 6.63}, {"member": "Fe_Zr, S = 5/2", "note": "a small coupling of Zr is rough", "HSE06": -3.75, "DD-PBE0": -3.79, "r²SCAN": -3.4, "PBEsol": -3.99}, {"member": "Ga_Zr, S = 1", "note": "a small coupling of Zr is rough; perhaps not the lowest state", "HSE06": 7.39, "DD-PBE0": 7.07, "r²SCAN": 7.05, "PBEsol": 5.82}, {"member": "Ge_Zr, S = 1/2", "note": "a small coupling of Zr is rough", "HSE06": 13.5, "DD-PBE0": 12.7, "r²SCAN": 12.1, "PBEsol": 10.4}, {"member": "In_Zr, S = 1", "note": "a small coupling of Zr is rough; perhaps not the lowest state", "HSE06": 7.07, "DD-PBE0": 6.82, "r²SCAN": 6.64, "PBEsol": 5.62}, {"member": "Ir_Zr, S = 1", "note": "another state is close; a small coupling of Zr is rough; the PAW file's error in its metal's a is large", "HSE06": -13.4, "DD-PBE0": -13.7, "r²SCAN": -13.0, "PBEsol": -15.1}, {"member": "La_Zr, S = 1", "note": "a small coupling of Zr is rough; perhaps not the lowest state", "HSE06": 8.66, "DD-PBE0": 7.78, "r²SCAN": 6.69, "PBEsol": 6.22}, {"member": "Mn_Zr, S = 2", "note": "another state is close; a small coupling of Zr is rough", "HSE06": -4.48, "DD-PBE0": -4.73, "r²SCAN": -4.16, "PBEsol": -5.16}, {"member": "Mo_Zr, S = 1/2", "note": "a small coupling of Zr is rough", "HSE06": -18.4, "DD-PBE0": -18.6, "r²SCAN": -17.4, "PBEsol": -21.1}, {"member": "Ni_Zr, S = 1/2", "note": "a small coupling of Zr is rough; the PAW file's error in its metal's a is large; perhaps not the lowest state", "HSE06": 7.19, "DD-PBE0": 7.1, "r²SCAN": 7.44, "PBEsol": 5.65}, {"member": "Os_Zr, S = 3/2", "note": "a small coupling of Zr is rough; the PAW file's error in its metal's a is large", "HSE06": -9.07, "DD-PBE0": -9.37, "r²SCAN": -8.53, "PBEsol": -10.4}, {"member": "Pb_Zr, S = 1/2", "note": "a small coupling of Zr is rough", "HSE06": 13.3, "DD-PBE0": 12.4, "r²SCAN": 12.3, "PBEsol": 11.4}, {"member": "Pd_Zr, S = 1/2", "note": "a small coupling of Zr is rough; perhaps not the lowest state", "HSE06": 7.97, "DD-PBE0": 7.51, "r²SCAN": 7.76, "PBEsol": 6.05}, {"member": "Pt_Zr, S = 1/2", "note": "a small coupling of Zr is rough; the PAW file's error in its metal's a is large", "HSE06": 6.39, "DD-PBE0": 5.75, "r²SCAN": 5.58, "PBEsol": 4.32}, {"member": "Re_Zr, S = 1", "note": "a small coupling of Zr is rough; perhaps not the lowest state", "HSE06": -7.83, "DD-PBE0": -7.96, "r²SCAN": -7.25, "PBEsol": -8.81}, {"member": "Rh_Zr, S = 1", "note": "a small coupling of Zr is rough", "HSE06": -5.3, "DD-PBE0": -5.47, "r²SCAN": -5.88, "PBEsol": -6.98}, {"member": "Ru_Zr, S = 3/2", "note": "a small coupling of Zr is rough", "HSE06": -9.03, "DD-PBE0": -9.28, "r²SCAN": -8.7, "PBEsol": -10.4}, {"member": "Sc_Zr, S = 1", "note": "a small coupling of Zr is rough; perhaps not the lowest state", "HSE06": 5.97, "DD-PBE0": 5.73, "r²SCAN": 5.48, "PBEsol": 4.33}, {"member": "Si_Zr, S = 1/2", "note": "a small coupling of Zr is rough", "HSE06": 15.3, "DD-PBE0": 14.0, "r²SCAN": 14.3, "PBEsol": 12.8}, {"member": "Sn_Zr, S = 1/2", "note": "a small coupling of Zr is rough", "HSE06": 11.2, "DD-PBE0": 9.66, "r²SCAN": 8.93, "PBEsol": 6.39}, {"member": "Tc_Zr, S = 1", "note": "a small coupling of Zr is rough", "HSE06": -7.57, "DD-PBE0": -7.72, "r²SCAN": -7.21, "PBEsol": -8.6}, {"member": "Ti_Zr, S = 1/2", "note": "a small coupling of Zr is rough; the PAW file's error in its metal's a is large; perhaps not the lowest state", "HSE06": 9.28, "DD-PBE0": 8.83, "r²SCAN": 8.58, "PBEsol": 6.21}, {"member": "W_Zr, S = 1/2", "note": "a small coupling of Zr is rough; the PAW file's error in its metal's a is large", "HSE06": -19.0, "DD-PBE0": -19.4, "r²SCAN": -17.4, "PBEsol": -20.8}, {"member": "Y_Zr, S = 1", "note": "a small coupling of Zr is rough; perhaps not the lowest state", "HSE06": 13.3, "DD-PBE0": 12.0, "r²SCAN": 11.7, "PBEsol": 9.73}], "agreement": {"margin": 1.0, "all methods": {"on_each_member's_sign": {"agree": 27, "disagree": 0}, "on_each_pair's_order": {"agree": 306, "disagree": 0, "too_close_to_tell": 45}}, "DD-PBE0 against HSE06": {"on_each_member's_sign": {"agree": 27, "disagree": 0}, "on_each_pair's_order": {"agree": 319, "disagree": 0, "too_close_to_tell": 32}, "mean_difference": -0.503, "mean_absolute_difference_as_percent_of_the_mean_size": 5.0, "mean_absolute_difference_in_changes_between_members_as_percent_of_their_mean_size": 3.4}, "r²SCAN against HSE06": {"on_each_member's_sign": {"agree": 27, "disagree": 0}, "on_each_pair's_order": {"agree": 319, "disagree": 0, "too_close_to_tell": 32}, "mean_difference": -0.28, "mean_absolute_difference_as_percent_of_the_mean_size": 7.4, "mean_absolute_difference_in_changes_between_members_as_percent_of_their_mean_size": 7.9}, "PBEsol against HSE06": {"on_each_member's_sign": {"agree": 27, "disagree": 0}, "on_each_pair's_order": {"agree": 307, "disagree": 0, "too_close_to_tell": 44}, "mean_difference": -2.08, "mean_absolute_difference_as_percent_of_the_mean_size": 20.6, "mean_absolute_difference_in_changes_between_members_as_percent_of_their_mean_size": 10.5}}}]}